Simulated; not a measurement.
{"series": "Cl at the grain boundaries of Au (fcc)", "what_changes": "the boundary", "about": "These values are gathered from the members' own records, and the series may have further members that aren't given here. A pair of members is compared in the methods that have both. The methods disagree on it if two put it in opposite orders, each by more than any stated margin, and it's otherwise too close to tell if one is within that margin. Signs are counted likewise. A percentage is null where the mean size is within the margin. Agreement between methods doesn't show that they're right.", "quantities": [{"quantity": "segregation energy, in eV: the guest's lowest form at the boundary less its lowest in the bulk, so negative where it's bound", "methods_and_checks": ["r²SCAN relaxations, from a learned potential's search, with the other methods as single points on those structures, scaled to their own lattices. They're at 0 K, with one guest in a small periodic cell. In our tests on 14 cases in metals, twice the area moved the lowest segregation energy by 0.04 eV on average (6% of the mean size, and at most 0.20 eV), and the change in the work of separation by 0.05 eV on average (5% of the mean size, and at most 0.39 eV). Harder searches on other potentials found a form over 0.05 eV lower, in the bulk or at the boundary, in none of 40 random cases, and on the faces in 1 of 40. This sort missed its lab check, of segregation energies in metals. Differences between guests' enthalpies in one metal were off by 0.43 eV, or 139% of their measured size. The median of three of our higher-energy boundaries stood for a polycrystal. Ours is the lowest site's energy at 0 K, while a measurement is made hot, and averages over many sites."], "members": [{"member": "Σ11 (113)[1-10] symmetric tilt boundary", "r²SCAN": -0.36, "PBEsol": -0.36, "RPBE": -0.34}, {"member": "Σ5 (210)[001] symmetric tilt boundary", "r²SCAN": -0.8, "PBEsol": -0.86, "RPBE": -0.76}], "agreement": {"margin": 0.05, "all methods": {"on_each_member's_sign": {"agree": 2, "disagree": 0}, "on_each_pair's_order": {"agree": 1, "disagree": 0}}, "PBEsol against r²SCAN": {"on_each_member's_sign": {"agree": 2, "disagree": 0}, "on_each_pair's_order": {"agree": 1, "disagree": 0}, "mean_difference": -0.03, "mean_absolute_difference_as_percent_of_the_mean_size": 5.2, "mean_absolute_difference_in_changes_between_members_as_percent_of_their_mean_size": 13.6}, "RPBE against r²SCAN": {"on_each_member's_sign": {"agree": 2, "disagree": 0}, "on_each_pair's_order": {"agree": 1, "disagree": 0}, "mean_difference": 0.03, "mean_absolute_difference_as_percent_of_the_mean_size": 5.2, "mean_absolute_difference_in_changes_between_members_as_percent_of_their_mean_size": 4.5}}}, {"quantity": "change in the ideal work of separation, in eV for each guest, when the boundary is parted into two free faces, with the guest in its lowest form on or just under either face", "methods_and_checks": ["r²SCAN relaxations, from a learned potential's search, with the other methods as single points on those structures, scaled to their own lattices. They're at 0 K, with one guest in a small periodic cell. In our tests on 14 cases in metals, twice the area moved the lowest segregation energy by 0.04 eV on average (6% of the mean size, and at most 0.20 eV), and the change in the work of separation by 0.05 eV on average (5% of the mean size, and at most 0.39 eV). Harder searches on other potentials found a form over 0.05 eV lower, in the bulk or at the boundary, in none of 40 random cases, and on the faces in 1 of 40. This sort passed its lab check, of the sign of a guest's effect on cohesion in metals. Most of those measurements are loose, and the size of the change is unchecked."], "members": [{"member": "Σ11 (113)[1-10] symmetric tilt boundary", "r²SCAN": -2.22, "PBEsol": -2.41, "RPBE": -2.11}, {"member": "Σ5 (210)[001] symmetric tilt boundary", "r²SCAN": -1.74, "PBEsol": -1.88, "RPBE": -1.68}], "agreement": {"margin": 0.05, "all methods": {"on_each_member's_sign": {"agree": 2, "disagree": 0}, "on_each_pair's_order": {"agree": 1, "disagree": 0}}, "PBEsol against r²SCAN": {"on_each_member's_sign": {"agree": 2, "disagree": 0}, "on_each_pair's_order": {"agree": 1, "disagree": 0}, "mean_difference": -0.165, "mean_absolute_difference_as_percent_of_the_mean_size": 8.3, "mean_absolute_difference_in_changes_between_members_as_percent_of_their_mean_size": 10.4}, "RPBE against r²SCAN": {"on_each_member's_sign": {"agree": 2, "disagree": 0}, "on_each_pair's_order": {"agree": 1, "disagree": 0}, "mean_difference": 0.085, "mean_absolute_difference_as_percent_of_the_mean_size": 4.3, "mean_absolute_difference_in_changes_between_members_as_percent_of_their_mean_size": 10.4}}}]}